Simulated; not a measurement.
{"material": "amorphous Si₈₇Al₁₃ oxynitride with 33% N", "family": "silicate, aluminate and oxynitride glasses", "design": {"Al": 13, "Mg": 0, "Sr": 0, "La": 0, "Y": 0, "Sc": 0, "Ta": 0, "Ti": 0, "nitrogen": 33}, "nominal_atomic_percent": {"Si": 32.7, "Al": 4.88, "O": 41.82, "N": 20.6}, "method": "One small cell of this glass, which a learned potential quenched from the melt. r²SCAN in the DFT code relaxed the atoms without spin, in a cell whose volume the potential had set, and HSE06 was run on the result. A gap lies between a cell's highest filled and lowest empty levels at Γ, so tail and defect states count. The formation energy is from the elements' crystals and O₂ and N₂ molecules, with no correction. The quench is many orders of magnitude faster than any real melt's, and the glass has no hydrogen or pores, so a deposited film may be denser or lighter. This composition may crystallise, unmix or lose nitrogen when it is really melted.", "check_against_measurements": "None of these values has been checked against measurements.", "atoms_in_the_cell": {"Al": 3, "N": 17, "O": 33, "Si": 27}, "shows_crystalline_order": false, "formation_energy_ev_per_atom": -2.161, "r2scan_gap_ev": 3.453, "hse06_gap_ev": 4.378, "relaxation": {"converged": true, "steps": 5, "energy_change_ev": -0.146, "largest_force_left_ev_per_angstrom": 0.045}, "structure_from_the_learned_potential": {"cubic_cell_side_angstrom": 10.095, "positions_angstrom": {"Al": [[8.74, 0.841, 5.442], [2.703, 0.493, 5.144], [0.143, 7.294, 8.335]], "N": [[1.539, 0.494, 6.669], [5.671, 7.936, 7.01], [3.885, 5.91, 7.933], [3.996, 9.598, 1.592], [6.842, 2.77, 7.242], [8.347, 9.44, 4.418], [0.37, 5.449, 8.626], [1.656, 9.315, 0.857], [1.74, 7.793, 7.508], [5.147, 3.075, 2.361], [8.902, 0.917, 7.309], [3.701, 5.091, 1.0], [5.52, 3.861, 9.558], [2.571, 9.21, 3.716], [3.632, 9.525, 8.697], [7.23, 3.641, 4.394], [9.149, 4.677, 6.192]], "O": [[3.331, 4.513, 3.578], [9.458, 4.723, 3.431], [3.799, 9.706, 6.292], [7.422, 1.272, 9.681], [7.844, 6.787, 5.102], [0.856, 1.127, 9.335], [7.848, 2.666, 1.836], [1.767, 5.143, 6.433], [1.946, 6.583, 2.886], [3.136, 7.328, 0.131], [6.745, 5.448, 7.421], [8.276, 3.987, 9.187], [4.864, 3.062, 5.217], [7.125, 5.126, 2.229], [2.925, 7.078, 5.318], [3.167, 1.733, 4.014], [5.599, 6.666, 9.542], [8.685, 7.25, 2.777], [0.338, 7.746, 4.678], [9.36, 5.615, 0.932], [3.175, 2.615, 0.158], [4.393, 7.05, 2.852], [9.782, 8.665, 9.31], [9.52, 2.296, 4.827], [6.102, 0.349, 7.694], [8.781, 7.177, 7.42], [1.708, 1.519, 1.889], [5.494, 9.204, 3.918], [6.943, 0.347, 2.236], [6.837, 1.169, 5.008], [9.295, 0.443, 1.137], [0.736, 2.969, 7.533], [0.516, 3.414, 0.38]], "Si": [[8.153, 6.053, 6.512], [3.35, 5.783, 2.543], [9.662, 4.6, 9.829], [3.213, 8.926, 0.162], [4.982, 9.33, 7.494], [1.864, 7.589, 4.177], [8.836, 7.833, 4.288], [4.072, 3.073, 3.769], [4.29, 8.664, 3.0], [7.843, 1.188, 1.158], [5.504, 6.603, 7.879], [7.374, 1.28, 8.033], [8.932, 3.81, 4.693], [4.048, 6.079, 9.723], [2.388, 0.04, 2.154], [1.628, 2.277, 0.433], [0.225, 9.8, 0.148], [6.783, 3.595, 2.686], [6.881, 10.03, 3.811], [0.426, 1.389, 7.609], [4.48, 3.563, 0.711], [6.774, 3.962, 8.507], [6.394, 2.726, 5.573], [2.634, 6.465, 6.845], [8.654, 5.688, 2.361], [2.454, 9.325, 7.413], [0.471, 4.542, 7.19]]}}, "structure_relaxed_by_dft": {"cubic_cell_side_angstrom": 10.095, "positions_angstrom": {"Al": [[8.733, 0.816, 5.461], [2.719, 0.528, 5.162], [0.133, 7.318, 8.313]], "N": [[1.535, 0.504, 6.678], [5.713, 7.936, 7.001], [3.878, 5.96, 7.935], [3.966, 9.586, 1.581], [6.861, 2.767, 7.242], [8.337, 9.422, 4.419], [0.382, 5.464, 8.633], [1.641, 9.299, 0.823], [1.726, 7.798, 7.48], [5.148, 3.087, 2.378], [8.901, 0.901, 7.324], [3.719, 5.089, 0.993], [5.573, 3.775, 9.588], [2.574, 9.217, 3.716], [3.639, 9.49, 8.679], [7.238, 3.628, 4.387], [9.149, 4.672, 6.201]], "O": [[3.344, 4.555, 3.599], [9.46, 4.712, 3.446], [3.783, 9.677, 6.283], [7.412, 1.265, 9.686], [7.864, 6.74, 5.073], [0.86, 1.13, 9.338], [7.847, 2.675, 1.813], [1.743, 5.154, 6.407], [1.939, 6.599, 2.874], [3.14, 7.323, 0.144], [6.747, 5.442, 7.447], [8.294, 3.995, 9.189], [4.867, 3.074, 5.24], [7.142, 5.124, 2.22], [2.921, 7.071, 5.306], [3.148, 1.791, 4.046], [5.598, 6.634, 9.538], [8.705, 7.251, 2.76], [0.337, 7.749, 4.674], [9.38, 5.622, 0.942], [3.178, 2.599, 0.203], [4.397, 7.068, 2.836], [9.75, 8.717, 9.254], [9.51, 2.275, 4.839], [6.095, 0.355, 7.684], [8.776, 7.184, 7.395], [1.672, 1.494, 1.906], [5.474, 9.225, 3.928], [6.935, 0.365, 2.247], [6.836, 1.16, 5.026], [9.281, 0.433, 1.14], [0.736, 2.975, 7.539], [0.52, 3.413, 0.387]], "Si": [[8.154, 6.048, 6.511], [3.346, 5.801, 2.521], [9.674, 4.613, 9.831], [3.209, 8.913, 0.142], [4.993, 9.312, 7.483], [1.862, 7.584, 4.176], [8.832, 7.812, 4.28], [4.082, 3.113, 3.789], [4.282, 8.675, 2.992], [7.839, 1.194, 1.161], [5.504, 6.611, 7.883], [7.369, 1.266, 8.042], [8.932, 3.799, 4.705], [4.043, 6.089, 9.712], [2.371, 0.013, 2.127], [1.626, 2.275, 0.456], [0.211, 9.804, 0.127], [6.788, 3.604, 2.683], [6.872, 10.034, 3.815], [0.416, 1.401, 7.613], [4.5, 3.552, 0.715], [6.791, 3.957, 8.52], [6.403, 2.737, 5.579], [2.622, 6.463, 6.839], [8.668, 5.677, 2.371], [2.455, 9.321, 7.408], [0.471, 4.549, 7.201]]}}, "run_times": ["a learned potential's quench at 7 K/ps in LAMMPS, 4 melts to a run, 4 runs (399 to 402 atoms): 4,190 to 4,962 s each on 4 vCPUs (AMD EPYC).", "a learned potential's quench of 6 small cells in LAMMPS (80 atoms): 216 s on 4 vCPUs (AMD EPYC).", "r²SCAN relaxation, 6 runs (77 to 80 atoms): 19 to 56 s each on 16 vCPUs (Intel Xeon).", "r²SCAN single point, 6 runs (77 to 80 atoms): 6 to 20 s each on 16 vCPUs (Intel Xeon).", "HSE06 single point, 6 runs (77 to 80 atoms): 17 to 38 s each on 16 vCPUs (Intel Xeon)."]}